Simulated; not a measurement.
{"formula": "Ag3Sn5P6", "space_group": "I-43m", "property": "Bader charges", "method": {"name": "r²SCAN, with Bader's analysis of the density", "program": "our DFT code", "known_error": "In our tests on over 100 crystals, our DFT code's and VASP's mean charges of an element differed by 0.01 e in the median, and by about 0.3 e at most, in perchlorates, where our DFT code's match a calculation with all the electrons."}, "notes": ["Sites are numbered by element in the order of the structure's list, and are given only where an element's atoms differ by 0.05 e or more.", "A Bader charge is not an oxidation state: in a salt it's usually smaller, and in an alloy it also counts how the atoms share the space.", "Our own script averages the atoms' charges, and gives any maximum of the density on a bond between two like atoms of a non-metal or metalloid to those atoms.", "The values leave out spin–orbit coupling."], "values": {"mean_charges_e": {"Ag": 0.13, "Sn": 0.85, "P": -0.78}, "charges_of_unlike_sites_e": {"Sn1": 0.67, "Sn2": 0.98}, "mean_basin_volumes_Å3": {"Ag": 20.1, "Sn": 22.9, "P": 25.2}}, "structure": {"cell": {"a": 10.925}, "sites": [["Ag", "12e", 0.1871, 0, 0], ["Sn", "8c", 0.2131, 0.2131, 0.2131], ["Sn", "12d", 0.25, 0.5, 0], ["P", "24g", 0.1225, 0.1225, 0.6489]], "relaxed_in": "r²SCAN", "starting_structure": "a guess, made by putting other elements into another crystal's structure, and relaxing or resizing it with learned potentials"}, "ground_state": {"method": "r²SCAN", "program": "our DFT code", "energy_above_hull_meV_per_atom": 19, "magnetic_order": "none"}, "notes_on_the_results": {"notes": ["The remaining notes are on the crystal's structure and ground state.", "At its size, the gap in r²SCAN is typically 20 to 40% too narrow, by our tests, and can be under half the real one."]}, "run_times": {"this_property": ["Our DFT code, r²SCAN single point with Bader charges (28 atoms, 4×4×4 k-mesh): 92 s on 4 vCPUs (Intel Xeon)."]}}